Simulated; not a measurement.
{"formula": "La2GdSbO7", "space_group": "Imma", "property": "magnetic ground state among collinear orders", "method": {"name": "r²SCAN", "program": "dft", "known_error": "On compounds whose moments are Gd's in our tests, it told rightly whether a magnet has a net moment or is an antiferromagnet in 74 of 88, and gave a net moment to 14 of the 68 antiferromagnets. Its competing phases and elements may have used any of our builds. Put on one zero, their energies agreed within 0.13 meV per atom in nine of ten, but about one magnetic run in fifty ended in another state."}, "notes": ["The moments are spins alone, and a site's is that within a sphere whose radius is about 0.4 of its atom's shortest bond.", "The values with spin–orbit coupling rest on a further run, with no atom moved and the spins started along c. All the others leave it out.", "The gap in r²SCAN is typically 20 to 30% too narrow, by our tests."], "caution": "Some of these results are doubtful; see the notes after them.", "structure": {"cell": {"a": 7.663, "b": 7.784, "c": 10.943}, "sites": [["La", "4a", 0, 0, 0], ["La", "4c", 0.25, 0.25, 0.25], ["Gd", "4d", 0.25, 0.25, 0.75], ["Sb", "4b", 0, 0, 0.5], ["O", "4e", 0, 0.25, 0.13], ["O", "4e", 0, 0.25, 0.4477], ["O", "4e", 0, 0.25, 0.861], ["O", "16j", 0.1897, 0.0216, 0.6228]], "relaxed_in": "r²SCAN", "starting_structure": "a guess, made by putting other elements into another crystal's structure, and relaxing or resizing it with learned potentials"}, "values": {"magnetic_order": "antiferromagnetic", "kind_of_order_is_decided_in_this_method": true, "net_moment_μB_per_formula_unit": 0.0, "site_moments_μB": {"Gd": [6.84, -6.84]}, "with_spin_orbit": {"sizes_of_spin_moments_μB": {"Gd": 6.81}}, "without_it_on_the_same_k_points": {"sizes_of_spin_moments_μB": {"Gd": 6.84}}, "list_of_orders": [{"order": "the ground state's order (spins opposed in all of the Gd–Gd pairs at 3.83 Å and all at 6.71 Å)", "energy_meV_per_magnetic_atom": -0.5}, {"order": "spins opposed in all of the Gd–Gd pairs at 3.83 Å and half at 6.71 Å", "energy_meV_per_magnetic_atom": -0.5}, {"order": "spins opposed in all of the Gd–Gd pairs at 3.83 Å and none at 6.71 Å", "energy_meV_per_magnetic_atom": -0.5}, {"order": "spins opposed in half of the Gd–Gd pairs at 3.83 Å and half at 6.71 Å", "energy_meV_per_magnetic_atom": -0.3}, {"order": "parallel spins", "energy_meV_per_magnetic_atom": 0}]}, "ground_state": {"method": "r²SCAN", "program": "dft", "energy_above_hull_meV_per_atom": 4}, "notes_on_the_results": {"notes": ["By their coarse meshes of k-points, the list's energies can be several meV off.", "The lowest orders that were compared lie within 1 meV per magnetic atom of each other, so in this method the crystal would order only below about 10 K, if at all, unless other pairs of spins couple more strongly.", "Spins are opposed in all of the Gd–Gd pairs at 3.83 Å. The spins form alternating (101) layers, 3.1 Å apart.", "This is the lowest state found from seven collinear starts. The list's distances and energies, per Gd, are from rougher runs with fewer k-points, on the structure relaxed from parallel spins. With the full k-points, and relaxed only where that promised a gain, this state lies 0.5 meV per Gd below parallel spins. Relaxing this order promised next to no gain, so its structure is the one to which the parallel start relaxed. The list leaves out further states, from 0.0 up."]}}